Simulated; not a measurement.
{"series": "Wet etching by F⁻ with NH₄⁺, with 3 further water molecules: Si–SiH₃, with OH or F on the centre", "what_changes": "the number of F groups on the centre", "about": "These values are gathered from the members' own records, and the series may have further members that aren't given here. A pair of members is compared in the methods that have both. The methods disagree on it if two put it in opposite orders, each by more than any stated margin, and it's otherwise too close to tell if one is within that margin. Signs are counted likewise. A percentage is null where the mean size is within the margin. Agreement between methods doesn't show that they're right.", "quantities": [{"quantity": "the free-energy barrier at 25 °C, in kJ/mol, as the largest rise from the separate reactants, their complex or an intermediate", "methods_and_checks": ["Each cluster is a free molecule, whose name gives the bond that breaks after a dash, or as atoms 1 and 2 of its SMILES, and one step's rate isn't a film's etch rate. The functionals' values are def2-TZVPD single points by PySCF 2.15.1, in SMD water unless another continuum is named, on B3LYP-D4's structures, which a learned potential proposed, and with B3LYP-D4's vibrations. Any CCSD(T) is Psi4 1.11's DLPNO, with MP2's correction to the basis limit and ωB97M-V's solvation. The separate reactants are the cluster alone, and the etchant with its waters, each at 1 mol/L but for water, which is pure. Every method's barrier is along the path whose top is the lowest found by ωB97M-V, though it may start from a minimum beside that path, and every method's highest free energy is on that same path, which needn't be the lowest by the other methods. These calculations missed their check against measurements. ωB97M-V's barriers are 13 kJ/mol (17%) off on average for molecules in water, and order 49 of 53 clearly different pairs rightly, but its differences are about as far off as the measured ones are large. Against films' etch rates it's 27 kJ/mol (30%) off for Si, Ge and their compounds, and 44 (54%) too low for metals' oxides. It orders only 24 of 35 clear pairs of films rightly, and wrongly makes nitride faster than silica in dilute HF, and Ge slower than Si in H₂O₂.", "The etchant's parts start together, and the cost of bringing them together from a dilute bath is left out."], "members": [{"member": "Si(OH)₃–SiH₃", "note": "Associative. Its zero leaves out the coming together of F⁻ and NH₄⁺ from a dilute bath, whose free energy is −6 kJ/mol by ωB97M-V at 1 mol/L, from three waters round each.", "ωB97M-V": 63.6, "PBE0-D3(BJ)": 66.2, "r²SCAN-D4": 65.4, "LC-ωPBE-D3(BJ)": 88.1, "CCSD(T)": 73.1, "ωB97M-V in C-PCM": 54.0}, {"member": "SiF₃–SiH₃", "note": "Associative. Its zero leaves out the coming together of F⁻ and NH₄⁺ from a dilute bath, whose free energy is −6 kJ/mol by ωB97M-V at 1 mol/L, from three waters round each.", "ωB97M-V": 81.6, "PBE0-D3(BJ)": 85.0, "r²SCAN-D4": 76.9, "LC-ωPBE-D3(BJ)": 99.0, "CCSD(T)": 85.4, "ωB97M-V in C-PCM": 85.5}], "agreement": {"margin": 4.0, "all methods": {"on_each_member's_sign": {"agree": 2, "disagree": 0}, "on_each_pair's_order": {"agree": 1, "disagree": 0}}, "PBE0-D3(BJ) against ωB97M-V": {"on_each_member's_sign": {"agree": 2, "disagree": 0}, "on_each_pair's_order": {"agree": 1, "disagree": 0}, "mean_difference": 3.0, "mean_absolute_difference_as_percent_of_the_mean_size": 4.1, "mean_absolute_difference_in_changes_between_members_as_percent_of_their_mean_size": 4.4}, "r²SCAN-D4 against ωB97M-V": {"on_each_member's_sign": {"agree": 2, "disagree": 0}, "on_each_pair's_order": {"agree": 1, "disagree": 0}, "mean_difference": -1.45, "mean_absolute_difference_as_percent_of_the_mean_size": 4.5, "mean_absolute_difference_in_changes_between_members_as_percent_of_their_mean_size": 36.1}, "LC-ωPBE-D3(BJ) against ωB97M-V": {"on_each_member's_sign": {"agree": 2, "disagree": 0}, "on_each_pair's_order": {"agree": 1, "disagree": 0}, "mean_difference": 20.9, "mean_absolute_difference_as_percent_of_the_mean_size": 28.9, "mean_absolute_difference_in_changes_between_members_as_percent_of_their_mean_size": 39.4}, "CCSD(T) against ωB97M-V": {"on_each_member's_sign": {"agree": 2, "disagree": 0}, "on_each_pair's_order": {"agree": 1, "disagree": 0}, "mean_difference": 6.65, "mean_absolute_difference_as_percent_of_the_mean_size": 9.2, "mean_absolute_difference_in_changes_between_members_as_percent_of_their_mean_size": 31.7}, "ωB97M-V in C-PCM against ωB97M-V": {"on_each_member's_sign": {"agree": 2, "disagree": 0}, "on_each_pair's_order": {"agree": 1, "disagree": 0}, "mean_difference": -2.85, "mean_absolute_difference_as_percent_of_the_mean_size": 9.3, "mean_absolute_difference_in_changes_between_members_as_percent_of_their_mean_size": 75.0}}}, {"quantity": "the path's highest free energy above the separate reactants at 25 °C, in kJ/mol", "methods_and_checks": ["Each cluster is a free molecule, whose name gives the bond that breaks after a dash, or as atoms 1 and 2 of its SMILES, and one step's rate isn't a film's etch rate. The functionals' values are def2-TZVPD single points by PySCF 2.15.1, in SMD water unless another continuum is named, on B3LYP-D4's structures, which a learned potential proposed, and with B3LYP-D4's vibrations. Any CCSD(T) is Psi4 1.11's DLPNO, with MP2's correction to the basis limit and ωB97M-V's solvation. The separate reactants are the cluster alone, and the etchant with its waters, each at 1 mol/L but for water, which is pure. Every method's barrier is along the path whose top is the lowest found by ωB97M-V, though it may start from a minimum beside that path, and every method's highest free energy is on that same path, which needn't be the lowest by the other methods. These calculations missed their check against measurements. ωB97M-V's barriers are 13 kJ/mol (17%) off on average for molecules in water, and order 49 of 53 clearly different pairs rightly, but its differences are about as far off as the measured ones are large. Against films' etch rates it's 27 kJ/mol (30%) off for Si, Ge and their compounds, and 44 (54%) too low for metals' oxides. It orders only 24 of 35 clear pairs of films rightly, and wrongly makes nitride faster than silica in dilute HF, and Ge slower than Si in H₂O₂.", "The etchant's parts start together, and the cost of bringing them together from a dilute bath is left out."], "members": [{"member": "Si(OH)₃–SiH₃", "ωB97M-V": 63.6, "PBE0-D3(BJ)": 66.2, "r²SCAN-D4": 65.4, "LC-ωPBE-D3(BJ)": 88.1, "CCSD(T)": 73.1, "ωB97M-V in C-PCM": 54.0}, {"member": "SiF₃–SiH₃", "ωB97M-V": 65.5, "PBE0-D3(BJ)": 72.0, "r²SCAN-D4": 60.8, "LC-ωPBE-D3(BJ)": 88.1, "CCSD(T)": 77.4, "ωB97M-V in C-PCM": 65.6}], "agreement": {"margin": 4.0, "all methods": {"on_each_member's_sign": {"agree": 2, "disagree": 0}, "on_each_pair's_order": {"agree": 0, "disagree": 1}}, "PBE0-D3(BJ) against ωB97M-V": {"on_each_member's_sign": {"agree": 2, "disagree": 0}, "on_each_pair's_order": {"agree": 0, "disagree": 0, "too_close_to_tell": 1}, "mean_difference": 4.55, "mean_absolute_difference_as_percent_of_the_mean_size": 7.0, "mean_absolute_difference_in_changes_between_members_as_percent_of_their_mean_size": null}, "r²SCAN-D4 against ωB97M-V": {"on_each_member's_sign": {"agree": 2, "disagree": 0}, "on_each_pair's_order": {"agree": 0, "disagree": 0, "too_close_to_tell": 1}, "mean_difference": -1.45, "mean_absolute_difference_as_percent_of_the_mean_size": 5.0, "mean_absolute_difference_in_changes_between_members_as_percent_of_their_mean_size": null}, "LC-ωPBE-D3(BJ) against ωB97M-V": {"on_each_member's_sign": {"agree": 2, "disagree": 0}, "on_each_pair's_order": {"agree": 0, "disagree": 0, "too_close_to_tell": 1}, "mean_difference": 23.5, "mean_absolute_difference_as_percent_of_the_mean_size": 36.5, "mean_absolute_difference_in_changes_between_members_as_percent_of_their_mean_size": null}, "CCSD(T) against ωB97M-V": {"on_each_member's_sign": {"agree": 2, "disagree": 0}, "on_each_pair's_order": {"agree": 0, "disagree": 0, "too_close_to_tell": 1}, "mean_difference": 10.7, "mean_absolute_difference_as_percent_of_the_mean_size": 16.6, "mean_absolute_difference_in_changes_between_members_as_percent_of_their_mean_size": null}, "ωB97M-V in C-PCM against ωB97M-V": {"on_each_member's_sign": {"agree": 2, "disagree": 0}, "on_each_pair's_order": {"agree": 0, "disagree": 0, "too_close_to_tell": 1}, "mean_difference": -4.75, "mean_absolute_difference_as_percent_of_the_mean_size": 7.5, "mean_absolute_difference_in_changes_between_members_as_percent_of_their_mean_size": null}}}]}